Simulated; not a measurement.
{"series": "Adsorption of SiCl4 on the H-ended close-packed faces of group IV", "what_changes": "the crystal", "about": "These values are gathered from the members' own records, and the series may have further members that aren't given here. A pair of members is compared in the methods that have both. The methods disagree on it if two put it in opposite orders, each by more than any stated margin, and it's otherwise too close to tell if one is within that margin. Signs are counted likewise. A percentage is null where the mean size is within the margin. Agreement between methods doesn't show that they're right.", "quantities": [{"quantity": "adsorption energy, in eV", "methods_and_checks": ["Plane-wave PAW DFT, with one adsorbate in a periodic slab's cell. A learned potential proposed the poses, r²SCAN+rVV10 relaxed the best, and the other functionals took its lowest structure, which they relaxed again on metals and left as it was elsewhere, so another form may be lower in them. Each value is for the lowest structure found in which the adsorbate stays whole, counted from the clean slab and the free adsorbate, and is negative for binding. A member that reacted in every start, or in effect in its lowest structure, is missing. Reactions weren't searched for and no barrier was calculated, so a member with no remark on a lower product may be only metastable too. Members can also differ in their cell, as each one's coverage shows, and unlike surfaces in their slab's thickness and in how fully they're ended."], "members": [{"member": "diamond(111), with one H on each top C atom", "note": "1.1 per nm²; no bond to the surface; its class is unchecked against measurements", "r²SCAN+rVV10": -0.35, "rev-vdW-DF2": -0.3, "RPBE-D3": -0.32, "HSE06-D3": -0.41, "ωB97M-V": -0.42}, {"member": "4H-SiC(000-1), with one H on each top C atom", "note": "1.0 per nm²; no bond to the surface; its class is unchecked against measurements", "r²SCAN+rVV10": -0.34, "rev-vdW-DF2": -0.33, "RPBE-D3": -0.4, "HSE06-D3": -0.51, "ωB97M-V": -0.42}, {"member": "4H-SiC(0001), with one H on each top Si atom", "note": "1.0 per nm²; no bond to the surface; its class is unchecked against measurements", "r²SCAN+rVV10": -0.28, "rev-vdW-DF2": -0.28, "RPBE-D3": -0.31, "HSE06-D3": -0.44, "ωB97M-V": -0.36}, {"member": "Si(111), with one H on each top Si atom", "note": "0.9 per nm²; no bond to the surface; its class is unchecked against measurements", "r²SCAN+rVV10": -0.26, "rev-vdW-DF2": -0.28, "RPBE-D3": -0.29, "HSE06-D3": -0.41, "ωB97M-V": -0.34}, {"member": "Ge(111), with one H on each top Ge atom", "note": "0.8 per nm²; no bond to the surface; its class is unchecked against measurements", "r²SCAN+rVV10": -0.27, "rev-vdW-DF2": -0.26, "RPBE-D3": -0.29, "HSE06-D3": -0.43, "ωB97M-V": -0.34}], "agreement": {"margin": 0.05, "all methods": {"on_each_member's_sign": {"agree": 5, "disagree": 0}, "on_each_pair's_order": {"agree": 1, "disagree": 0, "too_close_to_tell": 9}}, "rev-vdW-DF2 against r²SCAN+rVV10": {"on_each_member's_sign": {"agree": 5, "disagree": 0}, "on_each_pair's_order": {"agree": 1, "disagree": 0, "too_close_to_tell": 9}, "mean_difference": 0.01, "mean_absolute_difference_as_percent_of_the_mean_size": 6.0, "mean_absolute_difference_in_changes_between_members_as_percent_of_their_mean_size": null}, "RPBE-D3 against r²SCAN+rVV10": {"on_each_member's_sign": {"agree": 5, "disagree": 0}, "on_each_pair's_order": {"agree": 3, "disagree": 0, "too_close_to_tell": 7}, "mean_difference": -0.022, "mean_absolute_difference_as_percent_of_the_mean_size": 11.3, "mean_absolute_difference_in_changes_between_members_as_percent_of_their_mean_size": null}, "HSE06-D3 against r²SCAN+rVV10": {"on_each_member's_sign": {"agree": 5, "disagree": 0}, "on_each_pair's_order": {"agree": 3, "disagree": 0, "too_close_to_tell": 7}, "mean_difference": -0.14, "mean_absolute_difference_as_percent_of_the_mean_size": 46.7, "mean_absolute_difference_in_changes_between_members_as_percent_of_their_mean_size": null}, "ωB97M-V against r²SCAN+rVV10": {"on_each_member's_sign": {"agree": 5, "disagree": 0}, "on_each_pair's_order": {"agree": 6, "disagree": 0, "too_close_to_tell": 4}, "mean_difference": -0.076, "mean_absolute_difference_as_percent_of_the_mean_size": 25.3, "mean_absolute_difference_in_changes_between_members_as_percent_of_their_mean_size": null}}}]}